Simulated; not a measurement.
{"material": "R-3m RbDyS₂(0001) on P4/nmm LaSF(001)", "family": "junctions of semiconductors and insulators", "design": {"substrate": "LaSF", "film": "RbDyS2", "fit": 1}, "method": "One abrupt interface between two stoichiometric slabs in vacuum, at 0 K, with the film strained to the substrate. Indices are on the axes of each space group's standard setting. Each crystal was relaxed beforehand in r²SCAN+rVV10 in VASP. The learned potential PET-MAD ranked its faces and endings, and with D3 chose the arrangement, and but for magnetic metals and some other magnets set the film's thinning and inner displacements and each slab's far face, which DFT holds as they are. r²SCAN+rVV10 in our DFT code (PAW, 480 eV, dipole correction) relaxed up to 6 Å on each side of the interface, and the same atoms of each slab alone, for up to three pairs of endings. The values are those of the pair with the highest work of separation less the cost of its two cuts, which is the potential's less what the bare slabs gain in DFT. Band edges are those of the unstrained bulk crystals in HSE06, plus any spin–orbit shift from r²SCAN in VASP, lined up by the atoms' potentials in each slab's middle, and followed to the interface along any field there.", "check_against_measurements": {"summary": "The valence offsets were compared with published measurements on 103 pairs, whatever face was measured, and the conduction offsets on 40, many of them derived from measured gaps. They were 0.91 and 0.93 eV off (root mean square). Half of the valence offsets were within 0.38 eV, but 19 missed by over 1 eV, and the worst by 3.9 eV. Sorted afterwards, those with a face that is said to be made neutral by a partly filled plane, or with a warning of a field, did no better than predicting no change, and those with a gap of over 6 eV were about 1.2 eV off. The work and the dipole are unchecked. About a fifth of the library was added after this comparison: most of its magnets, ordered alloys and semimetals, every crystal of over 24 atoms, and those with Pr, Nd or a noble gas.", "properties": {"valence offset": {"bar": "missed, with a mean error in a change of 0.92 eV, against a bar of 0.35 and 1.76 for predicting no change", "least_change_taken_as_resolved": "0.95 eV"}, "conduction offset": {"bar": "missed, with a mean error in a change of 0.70 eV, against a bar of 0.35 and 1.42 for predicting no change", "least_change_taken_as_resolved": "0.95 eV"}}}, "known_limit": "Where our DFT code holds a lanthanide's 4f shell in the core, it uses pslibrary's PAW files with an added f projector. That projector was set by agreement with VASP, so a repeat in VASP isn't wholly independent.", "warnings": ["The 4f electrons of Dy are held in the core, as for a trivalent atom, by pslibrary's PAW files with an added f projector that was set by agreement with VASP.", "Nothing tests how far the two crystals would react in time, or whether this interface could be grown. Other faces, endings or oxygen contents can give very different values."], "caution": "Some of these results are doubtful; see the notes after them.", "substrate": {"formula": "LaSF", "space_group": "P4/nmm", "lattice_lengths_A": [4.039, 4.039, 6.932], "face": "(001)", "cells_in_the_ending": 1, "outer_planes_before_relaxing": "S, La at 0.8 Å, F₂ at 2.4 Å", "on_the_relaxed_bare_face": "each element's outermost atom lies at a depth of 0.0 Å for S, 0.9 Å for La and 2.5 Å for F", "hse06_gap_eV": 2.35, "r2scan_rvv10_gap_without_spin_orbit_coupling_eV": 1.82, "spin_orbit_coupling_included": true, "bare_ionisation_energy_eV": 7.01, "bare_electron_affinity_eV": 4.66}, "film": {"formula": "RbDyS2", "space_group": "R-3m", "lattice_lengths_A": [4.041, 4.041, 22.827], "face": "(0001)", "cells_in_the_ending": 2, "outer_planes_before_relaxing": "Rb, S₂ at 2.3 Å", "on_the_relaxed_bare_face": "each element's outermost atom lies at a depth of 0.0 Å for Rb, 2.0 Å for S and 3.5 Å for Dy", "note": "The lattice lengths are the unstrained crystal's, and the bare levels the strained film's.", "hse06_gap_eV": 3.14, "r2scan_rvv10_gap_without_spin_orbit_coupling_eV": 2.6, "spin_orbit_coupling_included": true, "bare_ionisation_energy_eV": 1.94, "bare_electron_affinity_eV": -1.2}, "fit": "6 cells of RbDyS₂(0001) on 5 of LaSF(001), with [11-20] along [100], in 81.6 Å² and 162 atoms; the film is strained by −0.1% and −3.8% in the plane and +1.4% along its normal", "values": {"valence_offset_eV": 2.21, "conduction_offset_eV": 2.99, "work_of_separation_J_per_m2": 0.3, "shortest_distance_across_A": 3.63, "interface_dipole_eV": -2.87, "alignment": "staggered (type II), with the lower conduction edge in LaSF and the higher valence edge in RbDyS₂"}, "standard_errors": {"valence_offset_eV": 0.2, "conduction_offset_eV": 0.2, "interface_dipole_eV": 0.2}, "definitions": {"valence_offset_eV": "The film's valence edge less the substrate's.", "conduction_offset_eV": "The film's conduction edge less the substrate's.", "work_of_separation_J_per_m2": "The energy to part the interface into two relaxed slabs, with the film still strained.", "shortest_distance_across_A": "The shortest distance between an atom of the substrate and one of the film.", "interface_dipole_eV": "How far joining raises the film's levels against the substrate's, from where a common vacuum level puts them.", "standard_errors": "Rough allowances for tied endings, a field in a slab, charge in r²SCAN's bands or a semimetal's gap on the k-mesh. They aren't statistical, and leave out the method's own error."}, "search": ["the learned potential PET-MAD, with D3's dispersion, relaxed 32 placings, and has a work of separation of 0.46 J/m² for this one", "LaSF ends, before relaxing and in one cell of its face, in S, La at 0.8 Å, F₂ at 2.4 Å", "RbDyS₂(0001) is made neutral by a partly filled outer plane, and ends, before relaxing and in 2 cells of its face, in Rb, S₂ at 2.3 Å", "the potential has no spin, and was given Y in place of Dy"], "other_endings": [], "bonding": "shortest distance across 3.63 Å (Rb–S, the film's atom first); contacts within 1.17 times their covalent radii and 0.7 Å of both atoms' shortest: Rb–S 3.7 per nm² at 3.63–3.79 Å, Rb–La 2.5 per nm² at 4.11–4.16 Å", "structure": {"cell_A": [[4.039, 0.0, 0.0], [0.0, 20.193, 0.0], [0.0, 0.0, 57.6]], "symbols": "S La F F La S S La F F La S S La F F La S S La F F La S S La F F La S S La F F La S S La F F La S S La F F La S S La F F La S S La F F La S S La F F La S S La F F La S S La F F La S S La F F La S S La F F La S Rb S S Dy Dy S S Rb Rb S S Dy Dy S S Rb Rb S S Dy Dy S S Rb Rb S S Dy Dy S S Rb Rb S S Dy Dy S S Rb Rb S S Dy Dy S S Rb Rb S S Dy Dy S S Rb Rb S S Dy Dy S S Rb Rb S S Dy Dy S S Rb", "substrate_atoms": 90, "positions_from_the_learned_potential_A": [[2.02, 0.0, 6.51], [0.0, 2.01, 7.4], [0.01, 20.19, 9.02], [2.02, 2.02, 9.02], [2.02, 20.19, 10.62], [0.0, 2.02, 11.45], [2.02, 0.0, 13.55], [0.0, 2.02, 14.37], [0.0, 0.0, 15.97], [2.02, 2.02, 15.97], [2.02, 0.0, 17.56], [0.0, 2.02, 18.38], [2.02, 0.0, 20.48], [0.0, 2.02, 21.25], [0.0, 20.18, 22.92], [2.02, 2.02, 22.92], [2.02, 0.01, 24.44], [4.04, 1.99, 25.46], [2.02, 4.04, 6.51], [0.0, 6.05, 7.4], [0.01, 4.03, 9.02], [2.02, 6.05, 9.02], [2.02, 4.04, 10.62], [0.0, 6.06, 11.45], [2.02, 4.04, 13.55], [0.0, 6.06, 14.37], [0.0, 4.04, 15.97], [2.02, 6.06, 15.97], [2.02, 4.04, 17.56], [0.0, 6.06, 18.38], [2.02, 4.04, 20.48], [0.0, 6.06, 21.27], [0.0, 4.04, 22.95], [2.02, 6.05, 22.96], [2.03, 4.01, 24.48], [0.0, 6.05, 25.53], [2.02, 8.08, 6.51], [0.0, 10.09, 7.4], [0.01, 8.07, 9.02], [2.02, 10.09, 9.02], [2.02, 8.08, 10.62], [0.0, 10.1, 11.45], [2.02, 8.08, 13.55], [0.0, 10.1, 14.37], [0.0, 8.08, 15.97], [2.02, 10.1, 15.97], [2.02, 8.08, 17.56], [0.0, 10.1, 18.38], [2.02, 8.08, 20.48], [0.0, 10.09, 21.25], [0.01, 8.07, 22.95], [2.02, 10.08, 22.92], [2.02, 8.1, 24.49], [0.0, 10.12, 25.48], [2.02, 12.12, 6.51], [0.0, 14.13, 7.4], [0.01, 12.11, 9.02], [2.02, 14.13, 9.02], [2.02, 12.11, 10.62], [0.0, 14.14, 11.45], [2.02, 12.12, 13.55], [0.0, 14.14, 14.37], [0.0, 12.12, 15.97], [2.02, 14.14, 15.97], [2.02, 12.12, 17.56], [0.0, 14.14, 18.38], [2.02, 12.12, 20.48], [0.0, 14.14, 21.27], [0.0, 12.12, 22.92], [2.02, 14.14, 22.95], [2.02, 12.1, 24.44], [4.04, 14.1, 25.52], [2.02, 16.16, 6.51], [0.0, 18.17, 7.4], [0.01, 16.15, 9.02], [2.02, 18.17, 9.02], [2.02, 16.15, 10.62], [0.0, 18.17, 11.45], [2.02, 16.15, 13.55], [0.0, 18.17, 14.37], [0.0, 16.15, 15.97], [2.02, 18.17, 15.97], [2.02, 16.15, 17.56], [0.0, 18.17, 18.38], [2.02, 16.15, 20.48], [0.0, 18.16, 21.27], [0.0, 16.15, 22.98], [2.02, 18.16, 22.96], [2.03, 16.15, 24.54], [0.0, 18.19, 25.54], [2.04, 12.89, 51.09], [2.04, 10.63, 49.01], [0.02, 14.0, 49.02], [2.04, 15.11, 47.52], [0.02, 11.71, 47.51], [2.04, 12.84, 46.0], [0.02, 9.46, 46.0], [0.02, 13.92, 43.67], [2.04, 10.56, 43.67], [0.02, 11.69, 41.32], [2.04, 15.06, 41.32], [0.02, 16.17, 39.81], [2.04, 12.8, 39.81], [0.02, 13.91, 38.31], [2.04, 10.54, 38.31], [2.04, 15.05, 35.95], [0.02, 11.68, 35.95], [2.04, 12.74, 33.7], [0.02, 16.13, 33.71], [2.04, 10.48, 32.11], [0.02, 13.87, 32.15], [2.04, 14.96, 30.69], [0.02, 11.6, 30.66], [2.04, 12.73, 28.46], [2.04, 6.16, 51.09], [2.04, 3.89, 49.01], [0.02, 7.27, 49.02], [2.04, 8.38, 47.52], [0.02, 4.98, 47.51], [2.04, 6.11, 46.0], [0.02, 2.73, 46.0], [0.02, 7.19, 43.67], [2.04, 3.83, 43.67], [0.02, 4.96, 41.32], [2.04, 8.33, 41.32], [0.02, 9.44, 39.81], [2.04, 6.07, 39.81], [0.02, 7.18, 38.31], [2.04, 3.81, 38.31], [2.04, 8.31, 35.95], [0.02, 4.95, 35.95], [2.04, 6.01, 33.71], [0.02, 9.41, 33.7], [2.04, 3.73, 32.13], [0.02, 7.14, 32.16], [2.04, 8.22, 30.69], [0.02, 4.86, 30.69], [2.04, 5.95, 28.52], [2.04, 19.62, 51.09], [2.04, 17.36, 49.01], [0.02, 0.54, 49.02], [2.04, 1.65, 47.52], [0.02, 18.44, 47.51], [2.04, 19.57, 46.0], [0.02, 16.19, 46.0], [0.02, 0.46, 43.67], [2.04, 17.29, 43.67], [0.02, 18.42, 41.32], [2.04, 1.6, 41.32], [0.02, 2.71, 39.81], [2.04, 19.53, 39.81], [0.02, 0.45, 38.31], [2.04, 17.28, 38.31], [2.04, 1.58, 35.95], [0.02, 18.41, 35.95], [2.04, 19.48, 33.7], [0.02, 2.66, 33.7], [2.04, 17.2, 32.14], [0.02, 0.41, 32.14], [2.04, 1.49, 30.67], [0.02, 18.31, 30.68], [2.04, 19.36, 28.48]], "relaxed_positions_A": [[2.02, 0.0, 6.51], [0.0, 2.01, 7.4], [0.01, 20.19, 9.02], [2.02, 2.02, 9.02], [2.02, 20.19, 10.62], [0.0, 2.02, 11.45], [2.02, 0.0, 13.55], [0.0, 2.02, 14.37], [0.0, 0.0, 15.97], [2.02, 2.02, 15.97], [2.02, 0.0, 17.56], [0.0, 2.02, 18.38], [2.02, 0.0, 20.48], [0.0, 2.02, 21.25], [0.0, 20.18, 22.89], [2.02, 2.03, 22.89], [2.02, 0.01, 24.41], [4.04, 2.0, 25.4], [2.02, 4.04, 6.51], [0.0, 6.05, 7.4], [0.01, 4.03, 9.02], [2.02, 6.05, 9.02], [2.02, 4.04, 10.62], [0.0, 6.06, 11.45], [2.02, 4.04, 13.55], [0.0, 6.06, 14.37], [0.0, 4.04, 15.97], [2.02, 6.06, 15.97], [2.02, 4.04, 17.56], [0.0, 6.06, 18.38], [2.02, 4.04, 20.48], [0.0, 6.06, 21.27], [0.0, 4.05, 22.92], [2.02, 6.06, 22.94], [2.02, 4.02, 24.46], [0.0, 6.05, 25.48], [2.02, 8.08, 6.51], [0.0, 10.09, 7.4], [0.01, 8.07, 9.02], [2.02, 10.09, 9.02], [2.02, 8.08, 10.62], [0.0, 10.1, 11.45], [2.02, 8.08, 13.55], [0.0, 10.1, 14.37], [0.0, 8.08, 15.97], [2.02, 10.1, 15.97], [2.02, 8.08, 17.56], [0.0, 10.1, 18.38], [2.02, 8.08, 20.48], [0.0, 10.09, 21.26], [0.0, 8.07, 22.93], [2.02, 10.08, 22.9], [2.02, 8.09, 24.47], [0.0, 10.12, 25.41], [2.02, 12.12, 6.51], [0.0, 14.13, 7.4], [0.01, 12.11, 9.02], [2.02, 14.13, 9.02], [2.02, 12.11, 10.62], [0.0, 14.14, 11.45], [2.02, 12.12, 13.55], [0.0, 14.14, 14.37], [0.0, 12.12, 15.97], [2.02, 14.14, 15.97], [2.02, 12.12, 17.56], [0.0, 14.14, 18.38], [2.02, 12.12, 20.48], [0.0, 14.14, 21.26], [0.0, 12.13, 22.89], [2.02, 14.15, 22.93], [2.02, 12.1, 24.4], [4.04, 14.1, 25.47], [2.02, 16.16, 6.51], [0.0, 18.17, 7.4], [0.01, 16.15, 9.02], [2.02, 18.17, 9.02], [2.02, 16.15, 10.62], [0.0, 18.17, 11.45], [2.02, 16.15, 13.55], [0.0, 18.17, 14.37], [0.0, 16.15, 15.97], [2.02, 18.17, 15.97], [2.02, 16.15, 17.56], [0.0, 18.17, 18.38], [2.02, 16.15, 20.48], [0.0, 18.16, 21.27], [0.0, 16.15, 22.96], [2.02, 18.15, 22.93], [2.02, 16.15, 24.51], [0.0, 18.2, 25.48], [2.04, 12.9, 51.13], [2.04, 10.63, 49.05], [0.02, 14.0, 49.06], [2.04, 15.11, 47.56], [0.02, 11.72, 47.55], [2.04, 12.85, 46.04], [0.02, 9.46, 46.03], [0.02, 13.93, 43.71], [2.04, 10.56, 43.71], [0.02, 11.69, 41.36], [2.04, 15.06, 41.36], [0.02, 16.17, 39.85], [2.04, 12.8, 39.85], [0.02, 13.91, 38.35], [2.04, 10.55, 38.35], [2.04, 15.05, 35.99], [0.02, 11.68, 35.99], [2.04, 12.75, 33.65], [0.02, 16.13, 33.66], [2.04, 10.48, 32.11], [0.02, 13.87, 32.13], [2.04, 14.96, 30.65], [0.02, 11.6, 30.63], [2.04, 12.72, 28.47], [2.04, 6.16, 51.13], [2.04, 3.9, 49.05], [0.02, 7.27, 49.06], [2.04, 8.38, 47.56], [0.02, 4.98, 47.55], [2.04, 6.11, 46.04], [0.02, 2.73, 46.03], [0.02, 7.19, 43.71], [2.04, 3.83, 43.71], [0.02, 4.96, 41.36], [2.04, 8.33, 41.36], [0.02, 9.44, 39.85], [2.04, 6.07, 39.85], [0.02, 7.18, 38.35], [2.04, 3.82, 38.35], [2.04, 8.32, 35.99], [0.02, 4.95, 35.99], [2.04, 6.02, 33.66], [0.02, 9.41, 33.65], [2.04, 3.74, 32.13], [0.02, 7.14, 32.14], [2.04, 8.22, 30.66], [0.02, 4.85, 30.66], [2.04, 5.95, 28.5], [2.04, 19.63, 51.13], [2.04, 17.36, 49.05], [0.02, 0.54, 49.06], [2.04, 1.65, 47.56], [0.02, 18.45, 47.55], [2.04, 19.58, 46.04], [0.02, 16.19, 46.03], [0.02, 0.46, 43.71], [2.04, 17.29, 43.71], [0.02, 18.43, 41.36], [2.04, 1.6, 41.36], [0.02, 2.71, 39.85], [2.04, 19.54, 39.85], [0.02, 0.45, 38.35], [2.04, 17.28, 38.35], [2.04, 1.59, 35.99], [0.02, 18.41, 35.99], [2.04, 19.48, 33.66], [0.02, 2.66, 33.66], [2.04, 17.21, 32.13], [0.02, 0.41, 32.13], [2.04, 1.48, 30.65], [0.02, 18.31, 30.65], [2.04, 19.36, 28.48]], "largest_force_eV_per_A": 0.018}, "notes_on_the_results": {"warnings": ["The slab of LaSF carries a field, by which its levels are put 0.14 eV lower at the interface than in its middle. The values are less sure for that.", "Alone, the slab of RbDyS₂ has states deep in its gap, as a face that isn't fully reconstructed does. Its bare levels, the dipole and the work may therefore be far from a real surface's, and so may the line-up where the crystals hardly bond.", "In r²SCAN's narrower gaps the two crystals' bands overlap, so charge that passes between them may make the offsets too small."]}, "run_times": ["structure search with the learned potential PET-MAD and D3 (162 atoms): 183 s on 16 vCPUs (AMD EPYC).", "r²SCAN+rVV10 potentials and edges of a bulk crystal in our DFT code, 2 runs (4 to 6 atoms): 4 to 9 s each on 16 vCPUs (AMD EPYC, Intel Xeon).", "HSE06 band edges of a bulk crystal in our DFT code (6 atoms): 19 s on 16 vCPUs (Intel Xeon).", "HSE06 band edges of a bulk crystal in our DFT code (4 atoms): 16 s on 16 vCPUs (AMD EPYC).", "r²SCAN+rVV10 relaxation of a slab in our DFT code, 3 runs (72 to 162 atoms): 43 to 1,477 s each on 16 vCPUs (AMD EPYC, Intel Xeon).", "r²SCAN+rVV10 single point of a slab in our DFT code, 3 runs (72 to 162 atoms): 57 to 420 s each on 16 vCPUs (AMD EPYC, Intel Xeon)."]}